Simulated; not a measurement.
{"formula": "FrHCl6", "space_group": "C2/m", "property": "Bader charges", "method": {"name": "r²SCAN+rVV10, with Bader's analysis of the density", "program": "our DFT code", "known_error": "In our tests on over 100 crystals, our DFT code's and VASP's mean charges of an element differed by 0.01 e in the median, and by about 0.3 e at most, in perchlorates, where our DFT code's match a calculation with all the electrons."}, "notes": ["Sites are numbered by element in the order of the structure's list, and are given only where an element's atoms differ by 0.05 e or more.", "A Bader charge is not an oxidation state: in a salt it's usually smaller, and in an alloy it also counts how the atoms share the space.", "Our own script averages the atoms' charges, and gives any maximum of the density on a bond between two like atoms of a non-metal or metalloid to those atoms.", "The values leave out spin–orbit coupling.", "The remaining notes are on the crystal's structure and ground state.", "Nearly all the compounds of Fr from which the hull is built are copies of like elements' compounds, so a missing competing phase is likelier than usual.", "The gap of a halide in r²SCAN+rVV10 is typically 25 to 35% too narrow, by our tests."], "structure": {"cell": {"a": 8.732, "b": 6.477, "c": 7.975, "beta": 94.79}, "sites": [["Fr", "2a", 0, 0, 0], ["H", "2b", 0, 0.5, 0], ["Cl", "4i", 0.1619, 0, 0.4404], ["Cl", "4i", 0.3582, 0, 0.3178], ["Cl", "4i", 0.3758, 0, 0.8487]], "relaxed_in": "r²SCAN+rVV10", "starting_structure": "a guess, made by putting other elements into another crystal's structure, with its cell estimated from like compounds, by learned potentials and a fit to DFT's volumes"}, "values": {"mean_charges_e": {"Fr": 0.9, "H": 0.4, "Cl": -0.22}, "charges_of_unlike_sites_e": {"Cl1": -0.1, "Cl2": -0.01, "Cl3": -0.54}, "mean_basin_volumes_Å3": {"Fr": 42.1, "H": 2.4, "Cl": 30.0}}, "ground_state": {"method": "r²SCAN+rVV10", "program": "our DFT code", "energy_above_hull_meV_per_atom": 27, "magnetic_order": "none"}, "notes_on_the_results": {"notes": ["The remaining notes are on the crystal's structure and ground state.", "The crystal's relaxation began in space group P-1 with 8 atoms in the primitive cell, and ended within 0.03 Å of the higher symmetry of space group C2/m."]}, "run_times": {"this_property": ["Our DFT code, r²SCAN+rVV10 single point with Bader charges (8 atoms, 196 k-points): 7 s on 16 vCPUs (AMD EPYC)."]}}